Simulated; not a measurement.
{"reaction": "SnH3Cl + SiH4 → SnH4 + SiH3Cl", "what": "Exchange of ligands in the gas: Cl on Sn changes places with H on the Si of SiH4.", "about": "One reaction of two uncharged molecules in the gas. The first is a precursor for atomic layer or chemical vapour deposition, a fragment of one or the product of its earlier exchanges, and the other a co-reactant, etchant, by-product or radical that it may meet. Such reactions run where doses overlap, and are only analogues of those on a surface. The reaction was listed by rule, so the same pair may react faster in another way, and its molecules may never have been made. Each is taken as a monomer, though some, such as BH3 and many of Al's, dimerise. Formulas show which atoms are joined, and no multiple bonds.", "method": {"program": "PySCF 2.15.1, in Gaussian basis sets with density fitting. Elements beyond Kr have scalar-relativistic core potentials, and lighter ones no relativity.", "search": "The learned potential OrbMol-v2 searched each molecule's shapes, conformers and spins. It sought the path from random guesses with the bonds half made, and by drawing the free molecules together, and followed each saddle down on both sides. Isomers of one complex are taken to interconvert freely.", "structures": "The lowest few forms of each molecule and the lowest path's saddles were relaxed in ωB97X-D3(BJ), in def2-TZVP with def2-SVP on C and H. So were that path's intermediates, and the reactants' complex and the deepest one where the potential binds them by over 34 kJ/mol, in one whole spin. That functional also gave the harmonic vibrations (by finite differences), the dipoles, the Mayer bond orders and the Hirshfeld charges, whose free atoms are spherical, spin-restricted Hartree–Fock ones.", "energies": "Single points on those structures in def2-TZVPD, with no counterpoise correction. ωB97M-V is the main method, and each molecule has the spin that is lowest in it. Open shells are unrestricted, and so is a singlet saddle, pair's complex or molecule with a partly filled d shell, where ωB97X-D3(BJ) finds that lower. Those states were tested for stability only in that functional, from which the others start. The d⁰ molecules of Cr, Ru and Os were tested too, unless a doubt says otherwise, but are taken as open shells only where all four functionals prefer that by 8 kJ/mol or more, since exact exchange favours it. Other singlet molecules are restricted and untested. r²SCAN has no exact exchange, and usually puts barriers too low. Spin–orbit coupling is left out, but for the levels of free O, OH and halogen atoms, which are from separate first-order PBE0 runs in our DFT code.", "CCSD(T)": "On restricted Hartree–Fock orbitals with a frozen core, in def2-TZVPP, plus MP2's change on going to def2-QZVPP. It isn't extrapolated to a complete basis. Transition metals' outer s and p shells, and the d shells of Ga to Br and In to I, are correlated in these valence bases with no counterpoise correction, which overbinds their saddles and complexes (by up to 26 kJ/mol, or 39%, in a few tests in MP2).", "thermal_terms": "Ideal gases at 1 bar, of rigid rotors with unscaled harmonic vibrations, each in one conformer. The entropy of modes under about 100 cm⁻¹ is damped by Grimme's formula. All the methods share these terms.", "rates": "Transition-state theory from the free reactants over each saddle, with Eckart's tunnelling. That is in series with their meeting, as hard spheres 5 Å across, and with the products' parting, by detailed balance with such a meeting (or for a single product, with its falling apart at kT/h). They're forward rates, in the limit of high pressure, with any complex in a steady state. An error of 10 kJ/mol changes one eightfold at 300 °C. The shared entropies' error can be tenfold too, and isn't in the spread."}, "known_errors": ["Against measurements on small molecules, ωB97M-V missed three of our five marks. Its reaction enthalpies are off by 7 kJ/mol on average (8%) in 27 cases with no transition metal, which passed, and by 20 (24%) in 14 with one, which missed. Its 16 rates of abstraction are off threefold on average, which passed. Its 12 other rates are off twentyfold, and their changes between like cases by 106%, which missed. The worst are its only two of transition metals: Ti(NMe2)4 with NH3 is ten million times too slow, for no known reason, and Fe(CO)4 with H2, which changes spin, 20,000 times too fast. Its 20 activation energies are off by 7 kJ/mol (42%), which missed. In that order CCSD(T), which lacks that Ti case, is off by 6%, 16%, elevenfold, eightfold and 21%. Four more cases have no calculated rate. Nearly all the rates are of silanes and germanes, and none is of Mo, W, Ru, Rh or Ir, nor of an exchange between centres, a silylation, an addition to an oxo or a transfer of O.", "In 47 random cases with a rate, most of them small, a separate search from other random starts gave one over ten times higher in 1 (2%), by 300,000 times, and over ten times lower in 2.", "DFT refines only the potential's lowest saddle for a stage, unless that fails. "], "molecules": {"SnH3Cl": {"spin": "singlet", "reacting_bonds": ["Sn–Cl 2.32 Å, order 0.94"], "charges_e": ["Sn +0.45"], "dipole_D": 2.55, "symmetry_number": 3}, "SiH4": {"spin": "singlet", "reacting_bonds": ["Si–H 1.48 Å, order 0.96"], "charges_e": ["Si +0.29"], "dipole_D": 0.0, "symmetry_number": 12}, "SnH4": {"spin": "singlet", "reacting_bonds": ["Sn–H 1.70 Å, order 0.95"], "charges_e": ["Sn +0.35"], "dipole_D": 0.0, "symmetry_number": 12}, "SiH3Cl": {"spin": "singlet", "reacting_bonds": ["Si–Cl 2.05 Å, order 1.13"], "charges_e": ["Si +0.34"], "dipole_D": 1.34, "symmetry_number": 3}}, "reaction_enthalpy_at_298_K_kJ_mol": {"ωB97M-V": -4.0, "PW6B95-D3(BJ)": -1.0, "PBE0-D3(BJ)": -3.0, "r²SCAN-D4": -2.4, "CCSD(T)": -1.0, "range": "3.0 kJ/mol, of values near zero", "signs": "too near zero to tell"}, "of_which_zero_point_kJ_mol": -0.8, "reaction_entropy_at_298_K_J_mol_K": -1.3, "ωB97M-V_reaction_free_energy_at_1_bar_kJ_mol": {"100 °C": -3.5, "200 °C": -3.4, "300 °C": -3.2, "400 °C": -3.0}, "paths": [{"whole_spin": "singlet", "tries": 192, "path": "The lowest found. A lower one may exist.", "stages": [{"saddle_between": "the reactants' complex and the products' complex, by descents in DFT", "imaginary_mode_cm-1": "338i", "enthalpy_over_the_free_reactants_at_298_K_kJ_mol": {"ωB97M-V": 154.5, "PW6B95-D3(BJ)": 145.6, "PBE0-D3(BJ)": 141.7, "r²SCAN-D4": 143.2, "CCSD(T)": 159.0, "range": "17.3 kJ/mol, 12% of their mean size", "signs": "agree"}, "of_which_zero_point_kJ_mol": 5.3, "entropy_at_298_K_J_mol_K": -122.1, "parting": ["Sn–Cl 2.73 Å, order 0.40", "Si–H 1.63 Å, order 0.52"], "forming": ["Sn–H 1.87 Å, order 0.40", "Si–Cl 2.40 Å, order 0.60"], "other_bonds_between_the_two": ["Sn–Si 3.12 Å, order 0.19"], "charge_on_the_first_reactants_atoms_e": 0.01, "structure_Å": "Sn 0.00 0.00 0.00; Cl 0.52 0.28 -2.66; H -1.59 -0.30 -0.48; H 0.28 -0.79 1.50; H 0.56 1.59 0.13; Si 2.38 -0.96 -1.77; H 2.56 -1.43 -3.17; H 3.09 -2.03 -1.00; H 1.21 -1.26 -0.68; H 3.05 0.30 -1.36"}]}], "rates": {"°C": [100, 200, 300, 400], "log10_rate_constant_cm3_per_molecule_and_s": {"ωB97M-V": [-34.4, -29.7, -26.6, -24.4], "PW6B95-D3(BJ)": [-33.2, -28.7, -25.8, -23.7], "PBE0-D3(BJ)": [-32.6, -28.3, -25.4, -23.4], "r²SCAN-D4": [-32.8, -28.4, -25.5, -23.5], "CCSD(T)": [-35.0, -30.2, -27.0, -24.7], "range": [2.4, 1.9, 1.6, 1.3]}, "ωB97M-V_log10_chance_per_collision": [-25.0, -20.4, -17.3, -15.1], "ωB97M-V_limited_at_300_°C_by": "a saddle", "ωB97M-V_tunnelling_factor_at_the_highest_saddle": [1.1, 1.0, 1.0, 1.0]}, "run_times": ["search over shapes, conformers and spins, with the learned potential OrbMol-v2, 4 runs (5 atoms): 12 to 16 s each on 4 vCPUs (AMD EPYC, Intel Xeon).", "ωB97X-D3(BJ) relaxations and vibrations, and single points in four functionals, in PySCF, 4 runs (5 atoms): 24 to 69 s each on 4 vCPUs (AMD EPYC, Intel Xeon).", "search for a reaction's path, with the learned potential OrbMol-v2, 2 runs (10 atoms): 193 to 337 s each on 16 vCPUs (AMD EPYC).", "ωB97X-D3(BJ) saddle search and vibrations, and single points in four functionals, in PySCF (10 atoms): 464 s on 8 vCPUs (AMD EPYC).", "CCSD(T) in a triple-zeta basis, and MP2 in that and a quadruple-zeta one, in PySCF (10 atoms): 235 s on 8 vCPUs (AMD EPYC).", "CCSD(T) in a triple-zeta basis, and MP2 in that and a quadruple-zeta one, in PySCF, 4 runs (5 atoms): 24 to 55 s each on 4 vCPUs (AMD EPYC, Intel Xeon)."]}